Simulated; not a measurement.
{"formula": "La2IrSn", "space_group": "P2_1/m", "property": "orbital make-up of the electronic states", "method": {"name": "r²SCAN, with Löwdin's projections of the states", "program": "our DFT code", "known_error": "In our tests on 61 crystals, our DFT code and VASP agreed within 0.05 eV on a centre and 1 point on a share nine times in ten, but another choice of orbitals often changes a share by 10 to 60% of itself, and typically moves a centre by 0.1 eV, or by 0.3 for an early metal's d and 0.7 for a metal's p."}, "notes": ["Our DFT code projects the states on free atoms' orbitals, made orthogonal by Löwdin's method, and our own script averages over energy, so counts and shares are approximate.", "A shell's centre is the mean energy of the middle 80% of its filled states, over all its element's atoms, and its marks are the means around their 10% and 90% points. Its count includes its share of the bonds, so a formally empty shell has one too.", "Energies are from the Fermi level, and states are counted down to −12 eV, or −17 for La 5d, Sn 5s and Sn 5p. A shell may have gaps between its marks, so its centre is a mean and needn't be a level. Weight in a distant band can pull a mark far out, and the centre too.", "Densities of states are of both spins, and are converged to about 5%, except beside narrow peaks and in dips. Those at the Fermi level are averaged over about 0.1 eV, so beside a steep edge they take in its tail.", "The rest of the states lies in shells that aren't named, such as most elements' outer s, or in no orbital, as between the atoms. Most metals' empty p shells aren't projected on, so their neighbours' counts and shares take in part of that weight.", "The d shell of La is wide enough to take in part of the neighbours' states, so its weight in the filled states and at the Fermi level can be too high.", "The f shell of La is empty in the free atom, so its count is mixed in from other states, and its weight in the filled states and at the Fermi level depends much on the projection.", "These states are calculated without spin–orbit coupling, which would split Ir 5d and Sn 5p."], "structure": {"cell": {"a": 6.552, "b": 4.068, "c": 9.227, "beta": 109.94}, "sites": [["La", "2e", 0.1711, 0.25, 0.3888], ["La", "2e", 0.74, 0.25, 0.9597], ["Ir", "2e", 0.109, 0.25, 0.8006], ["Sn", "2e", 0.6409, 0.25, 0.2947]], "relaxed_in": "r²SCAN", "starting_structure": "a guess, made by putting other elements into a known structure and scaling its cell"}, "values": {"filled_shells": {"La 5d": {"electrons_per_atom": 2.1, "centre_eV": -2.09, "lower_mark_eV": -4.9, "upper_mark_eV": -0.4}, "La 4f": {"electrons_per_atom": 0.2, "centre_eV": -1.67, "lower_mark_eV": -3.2, "upper_mark_eV": -0.3}, "Ir 5d": {"electrons_per_atom": 8.0, "centre_eV": -2.47, "lower_mark_eV": -3.2, "upper_mark_eV": -1.6}, "Sn 5s": {"electrons_per_atom": 1.4, "centre_eV": -7.25, "lower_mark_eV": -7.9, "upper_mark_eV": -3.8}, "Sn 5p": {"electrons_per_atom": 2.8, "centre_eV": -1.99, "lower_mark_eV": -3.8, "upper_mark_eV": -0.4}}, "states_at_the_fermi_level_per_eV_per_atom": 0.74, "mean_states_per_eV_per_atom_in_ranges_from_the_fermi_level": {"−1.5 to 0 eV": 0.74, "−0.3 to 0 eV": 0.6, "0 to 0.3 eV": 0.69, "0 to 1.5 eV": 0.77}, "shares_at_the_fermi_level_percent": {"La 5d": 41, "Sn 5p": 31, "Ir 5d": 10, "La 4f": 6, "Sn 5s": 1, "the rest": 11}, "states_at_the_fermi_level_per_eV_per_atom_of_its_element": {"La 5d": 0.61, "La 4f": 0.09, "Ir 5d": 0.29, "Sn 5s": 0.031, "Sn 5p": 0.91}}, "ground_state": {"method": "r²SCAN", "program": "our DFT code", "energy_above_hull_meV_per_atom": 49, "magnetic_order": "none"}, "notes_on_the_results": {"notes": ["Within 1.5 eV of the Fermi level the density of states, per eV and atom and averaged over about 0.1 eV, is highest (0.93) at +1.05 eV. Within 1.5 eV of the Fermi level it is lowest (0.57) at −0.15 eV."]}, "run_times": {"this_property": ["Our DFT code, r²SCAN single point with density of states (8 atoms, 216 k-points, 1,408-point k-mesh for the density of states): 24 s on 16 vCPUs (AMD EPYC)."]}}